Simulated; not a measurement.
{"formula": "TiZnSb", "space_group": "P4/nmm", "property": "Bader charges", "method": {"name": "r²SCAN, with Bader's analysis of the density", "program": "our DFT code", "known_error": "In our tests on over 100 crystals, our DFT code's and VASP's mean charges of an element differed by 0.01 e in the median, and by about 0.3 e at most, in perchlorates, where our DFT code's match a calculation with all the electrons."}, "notes": ["A Bader charge is not an oxidation state: in a salt it's usually smaller, and in an alloy it also counts how the atoms share the space.", "Our own script averages the atoms' charges, and gives any maximum of the density on a bond between two like atoms of a non-metal or metalloid to those atoms.", "Electrons between the atoms, as in an electride, count as an atom's unless the density has a maximum there.", "The values leave out spin–orbit coupling."], "caution": "The crystal's structure or ground state is in some doubt; see the notes after the results.", "structure": {"origin_choice": 2, "cell": {"a": 4.165, "c": 6.6}, "sites": [["Ti", "2a", 0.75, 0.25, 0], ["Zn", "2c", 0.25, 0.25, 0.2889], ["Sb", "2c", 0.25, 0.25, 0.7012]], "relaxed_in": "r²SCAN", "starting_structure": "a guess, made by putting other elements into another crystal's structure, and relaxing or resizing it with learned potentials"}, "values": {"mean_charges_e": {"Ti": 1.01, "Zn": -0.08, "Sb": -0.93}, "mean_basin_volumes_Å3": {"Ti": 12.2, "Zn": 16.2, "Sb": 28.8}}, "ground_state": {"method": "r²SCAN", "program": "our DFT code", "energy_above_hull_meV_per_atom": 0, "magnetic_order": "ferromagnetic", "kind_of_order_is_decided_in_this_method": false}, "notes_on_the_results": {"notes": ["The remaining notes are on the crystal's structure and ground state.", "The magnetic order is undecided, since the lowest states are too close to rank with confidence. DFT often gives a metal weak moments that the real one lacks, so this one's may not be real."]}, "run_times": {"this_property": ["Our DFT code, r²SCAN single point with Bader charges (6 atoms, 720 k-points, spin-polarised): 44 s on 4 vCPUs (AMD EPYC)."]}}